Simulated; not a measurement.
{"material": "amorphous Ge₁₉Te₈₁", "family": "chalcogenide glasses", "design": {"Ge": 19, "As": 0, "Sb": 0, "Si": 0, "Ga": 0, "chalcogens": {"Te": 100}}, "nominal_atomic_percent": {"Ge": 19, "Te": 81.0}, "method": "One small cell of this glass, which a learned potential quenched from the melt. r²SCAN-D3 in the DFT code relaxed the atoms without spin, in a cell whose volume the potential had set, and HSE06 was run on the result. A gap lies between a cell's highest filled and lowest empty levels at Γ. The gap without tail states leaves about four orbitals per hundred atoms out of each band. The formation energy is from the elements' crystals, with no correction. The quench is many orders of magnitude faster than any real melt's, and the glass has no hydrogen or pores, so a deposited film may be denser or lighter. This composition may crystallise or unmix when it is really melted. In tests r²SCAN-D3 lowered the potential's resting cells by 20 to 75 meV/atom, so the potential's structures are approximate.", "check_against_measurements": "None of these values has been checked against measurements.", "atoms_in_the_cell": {"Ge": 15, "Te": 64}, "shows_crystalline_order": false, "formation_energy_ev_per_atom": 0.061, "r2scan_gap_ev": 0.69, "r2scan_gap_without_tail_states_ev": 0.998, "hse06_gap_ev": 0.993, "hse06_gap_without_tail_states_ev": 1.339, "relaxation": {"converged": true, "steps": 28, "energy_change_ev": -3.647, "largest_force_left_ev_per_angstrom": 0.037}, "structure_from_the_learned_potential": {"cubic_cell_side_angstrom": 14.163, "positions_angstrom": {"Ge": [[12.999, 7.383, 4.271], [7.482, 1.845, 14.106], [13.514, 4.392, 2.828], [6.07, 12.916, 2.399], [8.269, 2.157, 7.476], [8.752, 12.15, 13.906], [2.308, 11.028, 1.615], [5.582, 3.505, 5.437], [2.195, 3.46, 5.113], [4.276, 1.344, 12.083], [3.165, 8.623, 12.867], [4.073, 1.481, 8.056], [12.833, 1.657, 0.438], [7.74, 9.837, 1.891], [13.322, 8.319, 12.12]], "Te": [[8.91, 4.037, 13.809], [3.601, 0.534, 0.31], [4.928, 5.27, 13.846], [1.566, 3.139, 2.392], [7.145, 7.03, 8.387], [10.5, 5.902, 10.448], [4.635, 11.071, 7.19], [1.686, 7.634, 7.619], [3.483, 8.726, 1.298], [0.515, 3.195, 13.589], [8.715, 9.338, 8.537], [1.132, 13.436, 5.978], [8.831, 9.477, 11.271], [9.643, 6.503, 2.487], [9.368, 12.181, 11.355], [0.613, 11.885, 8.184], [2.81, 0.187, 10.288], [1.342, 6.896, 12.188], [3.462, 5.714, 8.619], [3.971, 5.381, 4.632], [7.023, 7.327, 2.065], [13.365, 0.531, 10.92], [0.604, 9.178, 4.975], [13.657, 1.468, 6.704], [3.582, 12.34, 3.442], [1.402, 12.614, 13.705], [9.814, 1.7, 9.507], [11.534, 6.593, 12.945], [10.126, 10.258, 0.904], [5.481, 2.3, 1.622], [9.536, 3.851, 5.925], [7.658, 3.342, 3.854], [11.084, 10.883, 6.535], [6.83, 0.905, 11.752], [4.852, 9.647, 9.622], [11.7, 3.445, 8.403], [7.447, 11.239, 4.03], [4.309, 8.637, 5.638], [12.766, 9.084, 9.7], [5.368, 7.457, 12.085], [11.272, 0.649, 12.76], [13.432, 6.623, 8.646], [6.075, 13.516, 8.543], [4.037, 1.364, 5.191], [13.201, 10.552, 13.416], [6.244, 11.221, 0.118], [6.882, 7.592, 5.661], [3.085, 10.842, 11.474], [8.032, 5.013, 11.36], [7.723, 14.005, 6.399], [13.575, 3.302, 10.873], [6.082, 3.53, 8.123], [9.061, 0.165, 1.24], [11.393, 3.033, 2.12], [10.506, 8.197, 4.546], [12.105, 12.492, 8.639], [11.208, 0.78, 5.415], [13.354, 5.013, 5.372], [1.872, 3.499, 8.027], [14.062, 10.441, 2.576], [11.802, 12.475, 4.362], [3.734, 3.892, 11.775], [13.42, 6.761, 1.742], [13.822, 13.759, 1.646]]}}, "structure_relaxed_by_dft": {"cubic_cell_side_angstrom": 14.163, "positions_angstrom": {"Ge": [[12.946, 7.561, 4.098], [7.792, 2.061, 0.008], [13.306, 4.444, 2.662], [5.771, 12.837, 2.841], [8.395, 2.049, 7.686], [8.269, 12.111, 14.0], [2.076, 10.927, 1.52], [5.749, 3.215, 5.33], [2.438, 3.244, 5.017], [4.408, 1.536, 12.399], [3.464, 8.89, 12.665], [4.077, 1.082, 7.926], [12.821, 1.136, 0.731], [7.529, 9.743, 2.053], [13.686, 8.239, 11.826]], "Te": [[9.571, 4.021, 13.81], [3.986, 0.582, 0.707], [5.382, 5.459, 13.779], [1.408, 3.144, 2.553], [6.067, 7.506, 8.982], [10.477, 6.179, 10.391], [4.908, 11.103, 6.966], [1.915, 7.474, 6.789], [3.321, 8.691, 1.093], [0.67, 2.436, 13.797], [8.724, 9.569, 8.386], [0.815, 13.681, 6.257], [9.512, 9.775, 10.999], [9.784, 6.728, 2.19], [8.327, 12.335, 11.413], [0.363, 12.016, 8.509], [2.953, 0.607, 10.503], [1.925, 7.231, 11.378], [3.413, 5.517, 8.284], [4.222, 5.11, 4.522], [7.078, 7.16, 2.388], [13.315, 0.338, 11.131], [0.399, 9.437, 4.724], [13.197, 1.504, 6.599], [3.157, 12.026, 3.586], [1.992, 12.714, 13.714], [9.837, 1.976, 9.852], [12.071, 6.359, 12.842], [9.678, 10.038, 0.582], [5.772, 2.855, 1.453], [9.638, 3.812, 6.19], [7.987, 3.104, 4.035], [10.898, 10.679, 6.882], [6.962, 1.235, 11.838], [4.098, 9.561, 9.06], [11.564, 3.867, 8.891], [7.517, 11.149, 4.199], [4.263, 8.763, 5.239], [12.805, 8.781, 9.444], [5.859, 7.87, 12.289], [11.36, 14.089, 13.101], [13.832, 6.44, 8.411], [6.017, 13.452, 8.685], [4.187, 1.175, 4.787], [13.299, 10.519, 13.01], [5.876, 11.223, 0.591], [6.572, 7.544, 6.161], [3.419, 11.357, 11.651], [8.193, 5.181, 11.501], [8.2, 13.727, 6.898], [13.359, 3.087, 11.504], [6.008, 3.212, 8.015], [8.869, 0.044, 1.336], [11.262, 2.854, 1.988], [10.522, 8.51, 4.266], [11.877, 12.573, 8.685], [10.846, 0.634, 5.103], [13.01, 5.171, 5.129], [1.628, 3.479, 7.561], [13.666, 10.177, 1.658], [11.82, 12.569, 3.857], [3.671, 4.007, 12.081], [13.567, 6.857, 1.556], [13.941, 13.962, 2.688]]}}, "run_times": ["a learned potential's quench at 0.5 K/ps in LAMMPS, 4 melts to a run, 4 runs (400 atoms): 6,352 to 6,615 s each on 4 vCPUs (AMD EPYC).", "a learned potential's quench of 6 small cells in LAMMPS (79 atoms): 162 s on 4 vCPUs (AMD EPYC).", "r²SCAN-D3 relaxation, 6 runs (79 atoms): 413 to 741 s each on 16 vCPUs (Intel Xeon).", "r²SCAN-D3 single point, 6 runs (79 atoms): 15 to 34 s each on 16 vCPUs (Intel Xeon).", "HSE06 single point, 6 runs (79 atoms): 38 to 116 s each on 16 vCPUs (AMD EPYC, Intel Xeon)."]}